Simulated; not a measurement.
{"material": "Fd-3m Mg₂GeO₄(110) on Fm-3m NaCl(100)", "family": "junctions of semiconductors and insulators", "design": {"substrate": "NaCl", "film": "Mg2GeO4", "fit": 1}, "method": "One abrupt interface between two stoichiometric slabs in vacuum, at 0 K, with the film strained to the substrate. Indices are on the axes of each space group's standard setting. Each crystal was relaxed beforehand in r²SCAN+rVV10 in VASP. The learned potential PET-MAD ranked its faces and endings, and with D3 chose the arrangement, and but for magnetic metals and some other magnets set the film's thinning and inner displacements and each slab's far face, which DFT holds as they are. r²SCAN+rVV10 in our DFT code (PAW, 480 eV, dipole correction) relaxed up to 6 Å on each side of the interface, and the same atoms of each slab alone, for up to three pairs of endings. The values are those of the pair with the highest work of separation less the cost of its two cuts, which is the potential's less what the bare slabs gain in DFT. That pair's bare film is then compared, by its shape, with a table, made once beforehand, of the substrates that this library's calculations relaxed for the same cut of its face. Here the most like of them lies clearly above the lowest in a cell that tiles this one, of those with no more paired anions. So the film is also started from that lowest slab, strained to fit, and relaxed and run in the same way as the search's. It ends 0.22 J/m² lower, so the work of separation, the film's bare levels and the dipole are that film's. The field that carries the film's band edges to the interface in the joined cell is still fitted with the search's own film. Band edges are those of the unstrained bulk crystals in HSE06, plus any spin–orbit shift, lined up by the atoms' potentials in each slab's middle, and followed to the interface along any field there. The spin–orbit shifts of Mg₂GeO₄ are from r²SCAN in VASP.", "check_against_measurements": {"summary": "The valence offsets were compared with published measurements on 103 pairs, whatever face was measured, and the conduction offsets on 40, many of them derived from measured gaps. They were 0.91 and 0.93 eV off (root mean square). Half of the valence offsets were within 0.38 eV, but 19 missed by over 1 eV, and the worst by 3.9 eV. Sorted afterwards, those with a face that is said to be made neutral by a partly filled plane, or with a warning of a field, did no better than predicting no change, and those with a gap of over 6 eV were about 1.2 eV off. The work and the dipole are unchecked. About a fifth of the library was added after this comparison: most of its magnets, ordered alloys and semimetals, every crystal of over 24 atoms, and those with Pr, Nd or a noble gas.", "properties": {"valence offset": {"bar": "missed, with a mean error in a change of 0.92 eV, against a bar of 0.35 and 1.76 for predicting no change", "least_change_taken_as_resolved": "0.95 eV"}, "conduction offset": {"bar": "missed, with a mean error in a change of 0.70 eV, against a bar of 0.35 and 1.42 for predicting no change", "least_change_taken_as_resolved": "0.95 eV"}}}, "known_limit": "Our DFT code often warns that a k-mesh, which is shifted off Γ, lacks the crystal's symmetry. For 107 bulk crystals with that warning, the HSE06 gaps were within 0.1 eV of VASP's. Its effect on the slabs is untested.", "warnings": ["Nothing tests how far the two crystals would react in time, or whether this interface could be grown. Other faces, endings or oxygen contents can give very different values."], "caution": "Some of these results are doubtful; see the notes after them.", "substrate": {"formula": "NaCl", "space_group": "Fm-3m", "lattice_lengths_A": [5.551, 5.551, 5.551], "face": "(100)", "cells_in_the_ending": 1, "outer_planes_before_relaxing": "NaCl, NaCl at 2.8 Å", "on_the_relaxed_bare_face": "each element's outermost atom lies at a depth of 0.0 Å for Cl and 0.1 Å for Na", "hse06_gap_eV": 6.69, "r2scan_rvv10_gap_without_spin_orbit_coupling_eV": 6.02, "spin_orbit_coupling_included": false, "bare_ionisation_energy_eV": 7.54, "bare_electron_affinity_eV": 0.85}, "film": {"formula": "Mg2GeO4", "space_group": "Fd-3m", "lattice_lengths_A": [8.221, 8.221, 8.221], "face": "(110)", "cells_in_the_ending": 1, "outer_planes_before_relaxing": "MgO₂, Mg₂Ge₂O₄ at 1.5 Å, Mg₂O₄ at 2.9 Å (the cut goes through a plane of Mg₂O₄, and leaves it partly filled, with MgO₂)", "on_the_relaxed_bare_face": "each element's outermost atom lies at a depth of 0.0 Å for Mg, 0.1 Å for O and 1.2 Å for Ge", "note": "The lattice lengths are the unstrained crystal's, and the bare levels the strained film's.", "hse06_gap_eV": 5.25, "r2scan_rvv10_gap_without_spin_orbit_coupling_eV": 4.12, "spin_orbit_coupling_included": true, "bare_ionisation_energy_eV": 7.19, "bare_electron_affinity_eV": 1.94}, "fit": "2 cells of Mg₂GeO₄(110) on 6 of NaCl(100), with [001] along [011], in 92.5 Å² and 280 atoms; the film is strained by +1.3% and −4.5% in the plane and +1.5% along its normal", "values": {"valence_offset_eV": 0.23, "conduction_offset_eV": -1.2, "work_of_separation_J_per_m2": 0.6, "shortest_distance_across_A": 2.16, "interface_dipole_eV": -0.11, "alignment": "straddling (type I), with the lower conduction edge in Mg₂GeO₄ and the higher valence edge in Mg₂GeO₄"}, "standard_errors": {}, "definitions": {"valence_offset_eV": "The film's valence edge less the substrate's.", "conduction_offset_eV": "The film's conduction edge less the substrate's.", "work_of_separation_J_per_m2": "The energy to part the interface into two relaxed slabs, with the film still strained.", "shortest_distance_across_A": "The shortest distance between an atom of the substrate and one of the film.", "interface_dipole_eV": "How far joining raises the film's levels against the substrate's, from where a common vacuum level puts them."}, "search": ["the learned potential PET-MAD, with D3's dispersion, relaxed 32 placings of 2 pairs of endings, and has a work of separation of 0.89 J/m² for this one, against its own bare slabs", "NaCl ends, before relaxing and in one cell of its face, in NaCl, NaCl at 2.8 Å", "Mg₂GeO₄ ends, before relaxing and in one cell of its face, in MgO₂, Mg₂Ge₂O₄ at 1.5 Å, Mg₂O₄ at 2.9 Å (the cut goes through a plane of Mg₂O₄, and leaves it partly filled, with MgO₂)"], "other_endings": ["with Mg₂GeO₄ ending in another arrangement of the same planes, the search's own cells rank 0.14 J/m² behind in the same DFT, and that pair was taken no further"], "bonding": "shortest distance across 2.16 Å (O–Na, the film's atom first); contacts within 1.17 times their covalent radii and 0.7 Å of both atoms' shortest: O–Na 7.6 per nm² at 2.16–2.46 Å, Mg–Cl 5.4 per nm² at 2.41–2.68 Å", "structure": {"cell_A": [[7.851, 0.0, 0.0], [0.0, 11.776, 0.0], [0.0, 0.0, 53.76]], "symbols": "Na Cl Na Cl Na Cl Na Cl Na Cl Na Cl Na Cl Na Cl Na Cl Na Cl Na Cl Na Cl Na Cl Na Cl Na Cl Na Cl Na Cl Na Cl Na Cl Na Cl Na Cl Na Cl Na Cl Na Cl Na Cl Na Cl Na Cl Na Cl Na Cl Na Cl Na Cl Na Cl Na Cl Na Cl Na Cl Na Cl Na Cl Na Cl Na Cl Na Cl Na Cl Na Cl O O Mg Mg Mg Ge Ge O O O O O O Mg Mg O O Mg Mg Ge Ge O O O O O O Mg Mg O O Mg Mg Ge Ge O O O O O O Mg Mg O O Mg Mg Ge Ge O O O O O O Mg Mg O O Mg Mg Ge Ge O O O O O O Mg Mg O O Mg Mg Ge Ge O O O O O O Mg Mg O O Mg Mg Ge Ge O O O O Mg O O O O Mg Mg Mg Ge Ge O O O O O O Mg Mg O O Mg Mg Ge Ge O O O O O O Mg Mg O O Mg Mg Ge Ge O O O O O O Mg Mg O O Mg Mg Ge Ge O O O O O O Mg Mg O O Mg Mg Ge Ge O O O O O O Mg Mg O O Mg Mg Ge Ge O O O O O O Mg Mg O O Mg Mg Ge Ge O O O O Mg O O", "substrate_atoms": 84, "positions_from_the_learned_potential_A": [[3.93, 3.92, 6.8], [1.97, 1.96, 6.7], [1.97, 1.97, 9.51], [0.0, 3.92, 9.54], [0.0, 0.0, 12.31], [1.96, 1.96, 12.31], [1.96, 1.96, 15.09], [3.93, 0.0, 15.09], [0.0, 0.0, 17.86], [1.96, 1.96, 17.86], [1.86, 2.0, 20.66], [7.83, 0.0, 20.64], [7.36, 10.51, 24.6], [1.78, 2.22, 23.54], [3.93, 7.85, 6.8], [1.97, 5.89, 6.7], [1.97, 5.89, 9.51], [0.0, 7.85, 9.54], [0.0, 3.93, 12.31], [1.96, 5.89, 12.31], [1.96, 5.89, 15.09], [3.93, 3.93, 15.09], [0.0, 3.93, 17.86], [1.96, 5.89, 17.86], [1.89, 5.91, 20.71], [7.81, 3.94, 20.69], [0.39, 4.68, 24.5], [2.31, 5.97, 23.42], [3.93, 11.78, 6.8], [1.97, 9.81, 6.7], [1.97, 9.82, 9.51], [0.0, 11.78, 9.54], [0.0, 7.85, 12.31], [1.96, 9.81, 12.31], [1.96, 9.81, 15.09], [3.93, 7.85, 15.09], [0.0, 7.85, 17.86], [1.96, 9.81, 17.86], [1.86, 9.8, 20.6], [7.81, 7.86, 20.62], [1.61, 8.1, 25.42], [1.76, 9.79, 23.28], [0.0, 3.92, 6.8], [5.89, 1.96, 6.7], [5.9, 1.97, 9.51], [3.93, 3.92, 9.54], [3.93, 0.0, 12.31], [5.89, 1.96, 12.31], [5.89, 1.96, 15.09], [7.85, 11.78, 15.09], [3.93, 0.0, 17.86], [5.89, 1.96, 17.86], [5.95, 1.92, 20.69], [3.92, 11.76, 20.76], [3.35, 0.08, 23.42], [5.8, 1.34, 23.72], [0.0, 7.85, 6.8], [5.89, 5.89, 6.7], [5.9, 5.89, 9.51], [3.93, 7.85, 9.54], [3.93, 3.93, 12.31], [5.89, 5.89, 12.31], [5.89, 5.89, 15.09], [7.85, 3.93, 15.09], [3.93, 3.93, 17.86], [5.89, 5.89, 17.86], [5.95, 5.91, 20.64], [3.98, 3.89, 20.72], [4.05, 3.93, 23.39], [5.88, 6.14, 23.75], [0.0, 11.78, 6.8], [5.89, 9.81, 6.7], [5.9, 9.82, 9.51], [3.93, 11.78, 9.54], [3.93, 7.85, 12.31], [5.89, 9.81, 12.31], [5.89, 9.81, 15.09], [7.85, 7.85, 15.09], [3.93, 7.85, 17.86], [5.89, 9.81, 17.86], [5.97, 9.85, 20.47], [3.99, 7.91, 20.58], [3.84, 7.99, 23.15], [4.21, 8.97, 25.6], [7.48, 3.01, 47.02], [0.23, 5.8, 46.76], [6.88, 7.13, 47.06], [4.0, 4.65, 44.92], [3.97, 7.58, 45.0], [6.86, 9.23, 45.47], [1.17, 6.03, 45.36], [2.13, 7.51, 45.36], [5.81, 7.64, 45.47], [2.19, 4.61, 45.3], [5.81, 4.73, 45.39], [4.03, 6.15, 43.72], [3.99, 3.15, 43.74], [1.92, 3.13, 44.02], [6.05, 6.17, 43.97], [0.15, 6.13, 43.85], [7.8, 3.22, 43.94], [0.07, 7.6, 42.4], [0.07, 4.66, 42.41], [2.96, 6.13, 42.31], [5.02, 9.07, 42.31], [5.93, 4.69, 42.37], [2.06, 4.62, 42.37], [5.95, 7.57, 42.38], [2.05, 7.64, 42.37], [0.03, 3.19, 40.92], [0.11, 6.13, 40.92], [5.96, 6.13, 40.89], [2.03, 9.07, 40.89], [4.03, 9.07, 40.86], [3.96, 6.13, 40.86], [4.0, 4.66, 39.41], [4.0, 7.6, 39.41], [6.95, 3.18, 39.41], [1.05, 6.14, 39.41], [2.0, 7.64, 39.41], [5.99, 7.57, 39.41], [1.99, 4.64, 39.41], [6.01, 4.68, 39.41], [3.96, 6.13, 37.97], [4.03, 9.07, 37.97], [2.03, 9.07, 37.94], [5.96, 6.13, 37.94], [0.11, 6.13, 37.91], [0.03, 9.08, 37.9], [0.07, 7.6, 36.46], [0.07, 4.66, 36.46], [3.02, 6.12, 36.46], [4.97, 3.19, 36.46], [5.92, 4.69, 36.46], [2.07, 4.62, 36.46], [5.91, 7.58, 36.46], [2.08, 7.62, 36.46], [0.03, 9.08, 35.02], [0.11, 6.13, 35.02], [5.96, 6.13, 34.99], [2.03, 3.19, 34.99], [4.03, 3.18, 34.95], [3.96, 6.13, 34.95], [4.0, 4.66, 33.51], [4.0, 7.6, 33.51], [6.95, 3.18, 33.51], [1.05, 6.14, 33.51], [2.0, 7.64, 33.51], [5.99, 7.57, 33.51], [1.99, 4.64, 33.51], [6.01, 4.68, 33.51], [3.96, 6.13, 32.07], [4.03, 3.18, 32.07], [2.03, 3.19, 32.04], [5.96, 6.13, 32.04], [0.11, 6.13, 32.0], [0.03, 3.19, 32.0], [0.08, 7.6, 30.55], [0.07, 4.65, 30.54], [2.97, 6.14, 30.61], [5.01, 3.17, 30.61], [5.92, 4.68, 30.56], [2.06, 4.63, 30.55], [5.94, 7.58, 30.56], [2.06, 7.65, 30.56], [7.81, 3.21, 29.05], [0.14, 6.11, 29.11], [6.03, 6.12, 29.02], [1.92, 3.15, 28.9], [3.96, 3.16, 29.18], [4.01, 6.18, 29.18], [3.98, 4.67, 28.0], [4.01, 7.64, 27.84], [6.81, 3.25, 27.54], [1.14, 6.08, 27.62], [2.12, 7.54, 27.62], [5.92, 7.57, 27.64], [2.16, 4.65, 27.59], [5.81, 4.72, 27.56], [6.58, 7.11, 25.82], [0.31, 6.15, 26.13], [7.65, 3.26, 26.05], [7.48, 8.9, 47.02], [0.23, 11.69, 46.76], [6.88, 1.24, 47.06], [4.0, 10.54, 44.92], [3.97, 1.7, 45.0], [6.86, 3.34, 45.47], [1.17, 0.15, 45.36], [2.13, 1.62, 45.36], [5.81, 1.76, 45.47], [2.19, 10.5, 45.3], [5.81, 10.62, 45.39], [4.03, 0.26, 43.72], [3.99, 9.04, 43.74], [1.92, 9.01, 44.02], [6.05, 0.28, 43.97], [0.15, 0.24, 43.85], [7.8, 9.1, 43.94], [0.07, 1.71, 42.4], [0.07, 10.55, 42.41], [2.96, 0.24, 42.31], [5.02, 3.18, 42.31], [5.93, 10.58, 42.37], [2.06, 10.51, 42.37], [5.95, 1.68, 42.38], [2.05, 1.75, 42.37], [0.03, 9.08, 40.92], [0.11, 0.24, 40.92], [5.96, 0.24, 40.89], [2.03, 3.19, 40.89], [4.03, 3.18, 40.86], [3.96, 0.25, 40.86], [4.0, 10.55, 39.41], [4.0, 1.71, 39.41], [6.95, 9.07, 39.41], [1.05, 0.25, 39.41], [2.0, 1.75, 39.41], [5.99, 1.68, 39.41], [1.99, 10.53, 39.41], [6.01, 10.56, 39.41], [3.96, 0.24, 37.97], [4.03, 3.18, 37.97], [2.03, 3.19, 37.94], [5.96, 0.24, 37.94], [0.11, 0.24, 37.91], [0.03, 3.19, 37.9], [0.07, 1.71, 36.46], [0.07, 10.55, 36.46], [3.02, 0.23, 36.46], [4.97, 9.08, 36.46], [5.92, 10.58, 36.46], [2.07, 10.51, 36.46], [5.91, 1.69, 36.46], [2.08, 1.73, 36.46], [0.03, 3.19, 35.02], [0.11, 0.24, 35.02], [5.96, 0.24, 34.99], [2.03, 9.07, 34.99], [4.03, 9.07, 34.95], [3.96, 0.25, 34.95], [4.0, 10.55, 33.51], [4.0, 1.71, 33.51], [6.95, 9.07, 33.51], [1.05, 0.25, 33.51], [2.0, 1.75, 33.51], [5.99, 1.68, 33.51], [1.99, 10.53, 33.51], [6.01, 10.56, 33.51], [3.96, 0.24, 32.07], [4.03, 9.07, 32.07], [2.03, 9.07, 32.04], [5.96, 0.24, 32.04], [0.11, 0.24, 32.0], [0.03, 9.08, 32.0], [0.07, 1.71, 30.52], [0.07, 10.56, 30.53], [2.99, 0.23, 30.58], [5.01, 9.08, 30.6], [5.94, 10.58, 30.57], [2.06, 10.51, 30.56], [5.93, 1.68, 30.55], [2.06, 1.74, 30.54], [0.02, 9.07, 29.08], [0.15, 0.25, 29.06], [6.04, 0.28, 28.94], [1.98, 9.07, 28.97], [4.01, 9.08, 29.14], [4.01, 0.2, 29.13], [4.01, 10.5, 27.78], [3.97, 1.7, 27.91], [6.87, 9.13, 27.61], [1.13, 0.2, 27.54], [2.13, 1.66, 27.54], [5.82, 1.79, 27.56], [2.11, 10.53, 27.59], [5.91, 10.57, 27.64], [7.8, 1.71, 25.06], [0.27, 0.16, 26.06], [7.47, 8.87, 26.01]], "relaxed_positions_A": [[3.93, 3.92, 6.8], [1.97, 1.96, 6.7], [1.97, 1.97, 9.51], [0.0, 3.92, 9.54], [0.0, 0.0, 12.31], [1.96, 1.96, 12.31], [1.96, 1.96, 15.09], [3.93, 0.0, 15.09], [0.0, 0.0, 17.86], [1.96, 1.96, 17.86], [1.88, 2.0, 20.68], [7.83, 0.01, 20.62], [7.29, 10.51, 24.64], [1.8, 2.23, 23.56], [3.93, 7.85, 6.8], [1.97, 5.89, 6.7], [1.97, 5.89, 9.51], [0.0, 7.85, 9.54], [0.0, 3.93, 12.31], [1.96, 5.89, 12.31], [1.96, 5.89, 15.09], [3.93, 3.93, 15.09], [0.0, 3.93, 17.86], [1.96, 5.89, 17.86], [1.91, 5.9, 20.72], [7.82, 3.94, 20.69], [0.42, 4.68, 24.52], [2.34, 5.98, 23.43], [3.93, 11.78, 6.8], [1.97, 9.81, 6.7], [1.97, 9.82, 9.51], [0.0, 11.78, 9.54], [0.0, 7.85, 12.31], [1.96, 9.81, 12.31], [1.96, 9.81, 15.09], [3.93, 7.85, 15.09], [0.0, 7.85, 17.86], [1.96, 9.81, 17.86], [1.87, 9.81, 20.6], [7.81, 7.86, 20.6], [1.61, 8.13, 25.45], [1.72, 9.8, 23.28], [0.0, 3.92, 6.8], [5.89, 1.96, 6.7], [5.9, 1.97, 9.51], [3.93, 3.92, 9.54], [3.93, 0.0, 12.31], [5.89, 1.96, 12.31], [5.89, 1.96, 15.09], [7.85, 11.78, 15.09], [3.93, 0.0, 17.86], [5.89, 1.96, 17.86], [5.94, 1.93, 20.72], [3.92, 11.75, 20.78], [3.35, 0.06, 23.5], [5.81, 1.34, 23.71], [0.0, 7.85, 6.8], [5.89, 5.89, 6.7], [5.9, 5.89, 9.51], [3.93, 7.85, 9.54], [3.93, 3.93, 12.31], [5.89, 5.89, 12.31], [5.89, 5.89, 15.09], [7.85, 3.93, 15.09], [3.93, 3.93, 17.86], [5.89, 5.89, 17.86], [5.95, 5.9, 20.66], [3.98, 3.89, 20.74], [4.07, 3.94, 23.45], [5.89, 6.12, 23.74], [0.0, 11.78, 6.8], [5.89, 9.81, 6.7], [5.9, 9.82, 9.51], [3.93, 11.78, 9.54], [3.93, 7.85, 12.31], [5.89, 9.81, 12.31], [5.89, 9.81, 15.09], [7.85, 7.85, 15.09], [3.93, 7.85, 17.86], [5.89, 9.81, 17.86], [5.96, 9.85, 20.49], [3.99, 7.91, 20.58], [3.86, 8.0, 23.16], [4.21, 9.0, 25.58], [7.48, 3.01, 47.04], [0.23, 5.8, 46.77], [6.88, 7.12, 47.07], [3.99, 4.65, 44.93], [3.97, 7.58, 45.01], [6.86, 9.22, 45.48], [1.17, 6.03, 45.37], [2.13, 7.5, 45.37], [5.81, 7.64, 45.48], [2.18, 4.61, 45.31], [5.8, 4.73, 45.4], [4.03, 6.14, 43.73], [3.99, 3.14, 43.75], [1.92, 3.12, 44.03], [6.05, 6.16, 43.98], [0.15, 6.13, 43.86], [7.8, 3.21, 43.95], [0.07, 7.6, 42.41], [0.07, 4.66, 42.42], [2.96, 6.13, 42.32], [5.02, 9.07, 42.32], [5.93, 4.68, 42.38], [2.06, 4.61, 42.38], [5.95, 7.57, 42.39], [2.05, 7.64, 42.39], [0.03, 3.19, 40.93], [0.11, 6.12, 40.93], [5.96, 6.13, 40.9], [2.03, 9.07, 40.9], [4.03, 9.07, 40.87], [3.96, 6.13, 40.87], [3.99, 4.65, 39.42], [3.99, 7.6, 39.42], [6.94, 3.18, 39.42], [1.05, 6.13, 39.43], [2.0, 7.63, 39.42], [5.99, 7.56, 39.42], [1.98, 4.64, 39.42], [6.0, 4.67, 39.42], [3.96, 6.13, 37.98], [4.03, 9.07, 37.98], [2.03, 9.07, 37.95], [5.96, 6.13, 37.95], [0.11, 6.12, 37.92], [0.03, 9.07, 37.92], [0.07, 7.6, 36.47], [0.07, 4.66, 36.47], [3.02, 6.12, 36.47], [4.97, 3.19, 36.47], [5.92, 4.69, 36.47], [2.07, 4.62, 36.47], [5.91, 7.58, 36.47], [2.08, 7.62, 36.47], [0.03, 9.07, 35.03], [0.11, 6.12, 35.03], [5.96, 6.13, 35.0], [2.03, 3.18, 35.0], [4.03, 3.18, 34.97], [3.96, 6.13, 34.96], [3.99, 4.65, 33.52], [3.99, 7.6, 33.52], [6.94, 3.18, 33.52], [1.05, 6.13, 33.52], [2.0, 7.63, 33.52], [5.99, 7.56, 33.52], [1.98, 4.64, 33.52], [6.0, 4.67, 33.52], [3.96, 6.13, 32.08], [4.03, 3.18, 32.08], [2.03, 3.18, 32.05], [5.96, 6.13, 32.05], [0.11, 6.12, 32.01], [0.03, 3.19, 32.01], [0.07, 7.6, 30.55], [0.07, 4.65, 30.55], [2.97, 6.13, 30.62], [5.01, 3.17, 30.62], [5.93, 4.68, 30.56], [2.06, 4.62, 30.55], [5.94, 7.57, 30.57], [2.05, 7.64, 30.57], [7.81, 3.2, 29.04], [0.14, 6.11, 29.11], [6.02, 6.12, 29.03], [1.92, 3.14, 28.91], [3.97, 3.16, 29.18], [4.0, 6.17, 29.18], [3.98, 4.66, 27.99], [4.0, 7.63, 27.86], [6.81, 3.25, 27.54], [1.14, 6.07, 27.62], [2.13, 7.54, 27.62], [5.91, 7.57, 27.64], [2.15, 4.64, 27.58], [5.81, 4.72, 27.54], [6.58, 7.09, 25.83], [0.33, 6.15, 26.12], [7.65, 3.27, 26.05], [7.48, 8.9, 47.04], [0.23, 11.69, 46.77], [6.88, 1.24, 47.07], [3.99, 10.53, 44.93], [3.97, 1.69, 45.01], [6.86, 3.34, 45.48], [1.17, 0.14, 45.37], [2.13, 1.61, 45.37], [5.81, 1.75, 45.48], [2.18, 10.5, 45.31], [5.8, 10.62, 45.4], [4.03, 0.25, 43.73], [3.99, 9.03, 43.75], [1.92, 9.01, 44.03], [6.05, 0.28, 43.98], [0.15, 0.24, 43.86], [7.8, 9.1, 43.95], [0.07, 1.71, 42.41], [0.07, 10.55, 42.42], [2.96, 0.24, 42.32], [5.02, 3.18, 42.32], [5.93, 10.57, 42.38], [2.06, 10.5, 42.38], [5.95, 1.68, 42.39], [2.05, 1.75, 42.39], [0.03, 9.07, 40.93], [0.11, 0.23, 40.93], [5.96, 0.24, 40.9], [2.03, 3.18, 40.9], [4.03, 3.18, 40.87], [3.96, 0.24, 40.87], [3.99, 10.54, 39.42], [3.99, 1.71, 39.42], [6.94, 9.06, 39.42], [1.05, 0.24, 39.43], [2.0, 1.74, 39.42], [5.99, 1.68, 39.42], [1.98, 10.52, 39.42], [6.0, 10.56, 39.42], [3.96, 0.24, 37.98], [4.03, 3.18, 37.98], [2.03, 3.18, 37.95], [5.96, 0.24, 37.95], [0.11, 0.23, 37.92], [0.03, 3.19, 37.92], [0.07, 1.71, 36.47], [0.07, 10.54, 36.47], [3.02, 0.23, 36.47], [4.97, 9.08, 36.47], [5.92, 10.58, 36.47], [2.07, 10.51, 36.47], [5.91, 1.69, 36.47], [2.08, 1.73, 36.47], [0.03, 3.19, 35.03], [0.11, 0.23, 35.03], [5.96, 0.24, 35.0], [2.03, 9.07, 35.0], [4.03, 9.07, 34.97], [3.96, 0.24, 34.96], [3.99, 10.54, 33.52], [3.99, 1.71, 33.52], [6.94, 9.06, 33.52], [1.05, 0.24, 33.52], [2.0, 1.74, 33.52], [5.99, 1.68, 33.52], [1.98, 10.52, 33.52], [6.0, 10.56, 33.52], [3.96, 0.24, 32.08], [4.03, 9.07, 32.08], [2.03, 9.07, 32.05], [5.96, 0.24, 32.05], [0.11, 0.23, 32.01], [0.03, 9.07, 32.01], [0.07, 1.71, 30.53], [0.07, 10.55, 30.54], [2.99, 0.23, 30.59], [5.01, 9.08, 30.61], [5.94, 10.58, 30.57], [2.06, 10.5, 30.56], [5.93, 1.67, 30.55], [2.06, 1.74, 30.54], [0.02, 9.07, 29.08], [0.15, 0.25, 29.06], [6.04, 0.27, 28.95], [1.98, 9.07, 28.98], [4.01, 9.08, 29.15], [4.01, 0.2, 29.14], [4.01, 10.5, 27.79], [3.98, 1.7, 27.92], [6.87, 9.13, 27.61], [1.13, 0.2, 27.55], [2.13, 1.65, 27.53], [5.82, 1.78, 27.55], [2.12, 10.52, 27.58], [5.91, 10.57, 27.63], [7.82, 1.7, 25.08], [0.27, 0.14, 26.06], [7.46, 8.85, 26.01]], "largest_force_eV_per_A": 0.055}, "notes_on_the_results": {"warnings": ["Mg₂GeO₄'s bare levels, and so the dipole, are those of its partly filled plane, and may be far from a real surface's. So may the line-up, where the crystals hardly bond.", "The joined cell has rearranged, moving an atom of Cl in NaCl by 2.9 Å and an atom of Mg in Mg₂GeO₄ by 2.6 Å, and another search could end elsewhere.", "Alone, the slab of Mg₂GeO₄ has rearranged, moving an atom of O by 1.6 Å. Its bare levels are that slab's, and the work is measured against it.", "The joined cell is the search's own, and wasn't started again from the lower bare film, so it may not be the lowest. A lower one would have a higher work, and could have another line-up and dipole.", "The comparison with measurements had each search's own bare slabs and joined cell, so it doesn't test a work that is found this way."]}, "run_times": ["structure search with the learned potential PET-MAD and D3 (280 atoms): 809 s on 16 vCPUs (AMD EPYC).", "r²SCAN+rVV10 potentials and edges of a bulk crystal in our DFT code, 2 runs (2 to 14 atoms): 4 s each on 16 vCPUs (AMD EPYC).", "HSE06 band edges of a bulk crystal in our DFT code, 2 runs (2 to 14 atoms): 5 to 12 s each on 16 vCPUs (AMD EPYC, Intel Xeon).", "r²SCAN+rVV10 relaxation of a slab in our DFT code, 5 runs (84 to 280 atoms): 51 to 999 s each on 16 vCPUs (Intel Xeon).", "r²SCAN+rVV10 single point of a slab in our DFT code, 5 runs (84 to 280 atoms): 100 to 610 s each on 16 vCPUs (Intel Xeon).", "r²SCAN+rVV10 relaxation of the film that starts from the table's slab in our DFT code (196 atoms): 327 s on 16 vCPUs (Intel Xeon).", "r²SCAN+rVV10 single point of the film that starts from the table's slab in our DFT code (196 atoms): 313 s on 16 vCPUs (Intel Xeon).", "HSE06 band edges of NaCl, at listed points and over the zone, in our DFT code (2 atoms): 6 s on 16 vCPUs (AMD EPYC).", "HSE06 band edges of Mg₂GeO₄, at listed points and over the zone, in our DFT code (14 atoms): 14 s on 16 vCPUs (AMD EPYC)."]}